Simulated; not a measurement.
{"series": "Local modes of Ga_Si–H_i(0) across hosts", "what_changes": "the host", "about": "These values are gathered from the members' own records, and the series may have further members that aren't given here. A pair of members is compared in the methods that have both. The methods disagree on it if two put it in opposite orders, each by more than any stated margin, and it's otherwise too close to tell if one is within that margin. Signs are counted likewise. A percentage is null where the mean size is within the margin. Agreement between methods doesn't show that they're right.", "quantities": [{"quantity": "the harmonic wavenumber of the highest local vibrational mode of the defect's light atoms and their neighbours, in cm⁻¹", "methods_and_checks": ["Plane-wave PAW DFT in VASP, by finite displacements, in cells of 64 to 224 sites. Each method relaxes the defect itself, on one fixed lattice. A mode counts as local only outside the host's phonon bands, so a defect with none may still vibrate faster than one whose mode lies in a gap between them. Another method's value is for the mode that is highest in r²SCAN, though it may not be that method's own highest. It's r²SCAN's value times their ratio, which may be from a smaller cell or fewer k-points. A small v is a vacancy. For modes of H, r²SCAN passed a check against 43 measured lines, mostly stretches, in Si, Ge, III–V and II–VI compounds and oxides. Taking the anharmonic fundamental where one is given, it was 3.3% off on average and 12% at worst, and its changes between defects in one host were 15% off, with the right sign in all 61 that were over 3%. Ten of those stretches have only a harmonic value, which was 5% too high on average. With the same anharmonic shifts, HSE06 was about 4% off (mostly too high), PBEsol 6% (mostly too low) and RPBE 3%."], "members": [{"member": "4H-SiC", "note": "In r²SCAN it lies 209% above the host's phonon bands. The light atom with the largest share is H (93%), which is nearest to C at 1.10 Å and Ga at 1.70 Å.", "r²SCAN": 2958.0, "HSE06": 2958.0, "PBEsol": 2721.0, "RPBE": 2834.0}, {"member": "SiGe, ordered as zinc blende (the real alloy is random)", "note": "In r²SCAN it lies 425% above the host's phonon bands. The light atom with the largest share is H (99%), which is nearest to Ge at 1.56 Å and Ga at 1.69 Å.", "r²SCAN": 2182.0, "HSE06": 2149.0, "PBEsol": 1980.0, "RPBE": 2024.0}, {"member": "silicon", "note": "In r²SCAN it lies 337% above the host's phonon bands. The light atom with the largest share is H (98%), which is nearest to Si at 1.50 Å and Ga at 1.71 Å.", "r²SCAN": 2268.0, "HSE06": 2262.0, "PBEsol": 2017.0, "RPBE": 2145.0}, {"member": "α-quartz SiO₂", "note": "In r²SCAN it lies 187% above the host's phonon bands. The light atom with the largest share is H (94%), which is nearest to O at 0.98 Å.", "r²SCAN": 3524.0, "HSE06": 3589.0, "PBEsol": 3329.0, "RPBE": 3468.0}], "agreement": {"margin": 10.0, "all methods": {"on_each_member's_sign": {"agree": 4, "disagree": 0}, "on_each_pair's_order": {"agree": 6, "disagree": 0}}, "HSE06 against r²SCAN": {"on_each_member's_sign": {"agree": 4, "disagree": 0}, "on_each_pair's_order": {"agree": 6, "disagree": 0}, "mean_difference": 6.5, "mean_absolute_difference_as_percent_of_the_mean_size": 1.0, "mean_absolute_difference_in_changes_between_members_as_percent_of_their_mean_size": 6.4}, "PBEsol against r²SCAN": {"on_each_member's_sign": {"agree": 4, "disagree": 0}, "on_each_pair's_order": {"agree": 6, "disagree": 0}, "mean_difference": -221.0, "mean_absolute_difference_as_percent_of_the_mean_size": 8.1, "mean_absolute_difference_in_changes_between_members_as_percent_of_their_mean_size": 4.3}, "RPBE against r²SCAN": {"on_each_member's_sign": {"agree": 4, "disagree": 0}, "on_each_pair's_order": {"agree": 6, "disagree": 0}, "mean_difference": -115.0, "mean_absolute_difference_as_percent_of_the_mean_size": 4.2, "mean_absolute_difference_in_changes_between_members_as_percent_of_their_mean_size": 6.5}}}]}